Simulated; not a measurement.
{"subject": "Diffusion of Al along the coincidence interface of Rh(111) with N-terminated TiN(111)", "series": ["Solutes and the host's own atoms diffusing along the coincidence interface of Rh(111) with N-terminated TiN(111), in which the moving element changes", "Diffusion of Al along interfaces of Rh (fcc), in which the liner or cap changes"], "method": "Plane-wave PAW r²SCAN, at a cutoff of 510 eV, with no spin–orbit coupling, zero-point energy, tunnelling or entropy. The periodic cell has 187 sites and one defect, 10.7 Å from its images. Its size is fixed, as are the atoms at its second interface, 12.7 Å away through the Rh and 9.0 Å on the other side. The perfect crystal's cell has 108 sites, and meshes that are about as dense. A learned potential proposed the defect's forms and the hops between them, some of several atoms at once, from 4.5 Å into the Rh, where heights are negative, to 1.0 Å beyond the interface. The guest wasn't tried on the sites of the TiN or inside that, where it may lie lower. An optimiser of ours then relaxed on r²SCAN's forces the forms that might be lowest, and the forms and saddles of the lowest routes, aiming at 0.03 eV/Å, on 4 k-points and with a Gaussian smearing of 0.25 eV. Those runs had no spin. It passed by those of the host's hops that the potential, corrected by the case's DFT results, put about 0.3 eV or more under their route's top. Hops in which atoms pass from site to site in a ring round the cell were left out. Each relaxed hop was traced from end to end, in steps that move no atom by more than about 1 Å, so a short one may have no points but its ends and its top. No frequencies were calculated. Each energy is a single point on 25 k-points, with a search for lower electronic states, extrapolated from a smearing of 0.15 eV. There the program solves a few k-points and interpolates to the rest, and the search's trials take a coarser mesh. The other methods are such single points on r²SCAN's deciding structures, on 25 k-points, scaled to their own volume of Rh: PBEsol (480 eV, lengths × 0.9943) and RPBE (480 eV, lengths × 1.0142). Lengths, charges and moments are r²SCAN's. A route is a chain of hops that carries Al on without end, at least partly along the named direction, and its migration barrier is its highest point over that defect's lowest form. A guest and its vacancy or extra atom travel together, within about half the cell's width, so routes on which they part are left out. Each activation energy counts from the lowest state in its own cell, so where the interface binds the mover it can have a higher one than the crystal and still carry more. An activation energy adds the cost of forming that defect from the lowest state of Al in the same cell, with the host's atoms taken from or given to the perfect crystal.", "known_errors": "In random cases without a gap, a second search, twice as hard and on another potential, changed the easiest direction's value by 0.03 eV on average (2% of the mean value), and by over 0.1 eV in 4 of 32, and the other direction's by 0.02 eV on average (1% of the mean value), and by over 0.1 eV in 3 of 32. In tests, mostly of metals' grain boundaries, a new search in a cell of about twice the area changed the easiest direction's value by 0.15 eV on average (8% of the mean value), and by over 0.1 eV in 7 of 12, and the other direction's by 0.13 eV on average (6% of the mean value), and by over 0.1 eV in 3 of 11. One ordered boundary or interface at 0 K isn't a real one, which is more disordered and has many routes.", "lab_check": "This sort missed its lab check, of activation energies along wires' interfaces. Differences between liners or caps were off by 0.39 eV, or 128% of their measured size. Real liners and caps are often amorphous, and ours are crystals.", "clean_interface": {"method": "r²SCAN", "surface_cells_of_wire_and_partner": [16, 13], "angle_between_their_shortest_lattice_vectors_deg": 13.9, "wire_strain_percent": 0, "partner_principal_strains_percent": [-0.4, -0.4], "wire_thickness_A": 12.7, "partner_thickness_A": 8.9, "wire_atoms_in_a_full_layer": 16, "wire_atoms_added_at_the_interface": 0, "wires_outer_layers": [{"atoms": 16, "spacing_from_the_partners_first_layer_A": 1.83}], "pairs_across_the_interface": {"Rh-N": {"shortest_A": 1.98, "within_2.56_A": {"pairs_per_nm2": 19.0, "mean_A": 2.12}}, "Rh-Ti": {"shortest_A": 2.86, "within_3.62_A": {"pairs_per_nm2": 33.0, "mean_A": 3.22}}}, "work_of_separation_J_m2": 2.13, "work_of_parting_one_layer_within_the_wire_J_m2": 4.41, "found_by": "learned potentials' searches over translations and the number of the wire's atoms, with the lowest forms relaxed in r²SCAN. The orientation and termination were chosen, and the interface was kept sharp."}, "in_the_perfect_crystal": [{"defect": "Al on a site", "searched": {"PET-MAD": {"starts": 5, "forms": 1}, "r²SCAN": {"forms": 1}}, "forms": [{"form": "A", "Al": {"neighbours_A": {"Rh": [2.68, 2.68, 2.68, 2.68, 2.68, 2.68, 2.68, 2.68, 2.68, 2.68, 2.68, 2.68]}, "next_atom_beyond_those_A": 3.79, "Voronoi_volume_A3": 13.6, "from_the_nearest_Rh_site_A": 0.0, "Bader_charge_e": 2.13}, "over_the_lowest_form_eV": {"r²SCAN": 0.0}}], "lowest_form_over_the_lowest_state_of_Al_here_eV": {"r²SCAN": 0.0, "PBEsol": 0.0, "RPBE": 0.0}}, {"defect": "Al in place of Rh, with one Rh vacancy", "searched": {"PET-MAD": {"starts": 20, "forms": 4, "paths": 9}, "r²SCAN": {"forms": 3, "paths": 2}}, "forms": [{"form": "A", "Al": {"neighbours_A": {"Rh": [2.66, 2.66, 2.66, 2.66, 2.68, 2.68, 2.68, 2.69, 2.69, 2.69, 2.7, 2.74]}, "next_atom_beyond_those_A": 3.76, "Voronoi_volume_A3": 13.7, "from_the_nearest_Rh_site_A": 0.05, "Bader_charge_e": 2.12}, "emptiest_Rh_site_before_it_was_emptied": {"neighbours_A": {"Rh": [2.69, 2.69, 2.69, 2.69, 2.69, 2.69, 2.69, 2.69, 2.69, 2.69, 2.69, 2.69]}, "next_atom_beyond_those_A": 3.8, "Voronoi_volume_A3": 13.7}, "nearest_atom_to_that_site_now_A": 2.64, "Al_to_that_A": 5.33, "over_the_lowest_form_eV": {"r²SCAN": 0.0}}, {"form": "B", "Al": {"neighbours_A": {"Rh": [2.63, 2.63, 2.63, 2.64, 2.67, 2.67, 2.71, 2.71, 2.71, 2.71, 2.74]}, "next_atom_beyond_those_A": 3.72, "Voronoi_volume_A3": 14.6, "from_the_nearest_Rh_site_A": 0.06, "Bader_charge_e": 2.07}, "emptiest_Rh_site_before_it_was_emptied": {"neighbours_A": {"Rh": [2.69, 2.69, 2.69, 2.69, 2.69, 2.69, 2.69, 2.69, 2.69, 2.69, 2.69, 2.69]}, "next_atom_beyond_those_A": 3.8, "Voronoi_volume_A3": 13.7}, "nearest_atom_to_that_site_now_A": 2.62, "Al_to_that_A": 2.62, "over_the_lowest_form_eV": {"r²SCAN": 0.07}}], "lowest_form_over_the_lowest_state_of_Al_here_eV": {"r²SCAN": 1.77, "PBEsol": 2.01, "RPBE": 1.66}, "main_hops": [{"hop": 1, "between_forms": ["B", "B"], "atoms_that_move_A": [["Al", 2.56]], "Al_at_the_top": {"neighbours_A": {"Rh": [2.4, 2.4, 2.4, 2.4]}, "next_atom_beyond_those_A": 2.94, "Voronoi_volume_A3": 16.8, "Bader_charge_e": 2.07}, "top_over_its_two_ends_eV": {"r²SCAN": [0.75, 0.75]}, "top_over_the_lowest_form_eV": {"r²SCAN": 0.82}}, {"hop": 2, "between_forms": ["B", "B"], "atoms_that_move_A": [["Rh", 2.62]], "Rh_at_the_top": {"neighbours_A": {"Al": [2.39], "Rh": [2.44, 2.48, 2.57, 2.79, 2.8, 3.04, 3.04]}, "next_atom_beyond_those_A": 3.39, "Voronoi_volume_A3": 17.2, "Bader_charge_e": -0.33}, "top_over_its_two_ends_eV": {"r²SCAN": [1.63, 1.63]}, "top_over_the_lowest_form_eV": {"r²SCAN": 1.7}}], "lowest_route_in_any_direction": {"hops_in_a_repeat": 4, "repeat_A": 2.69, "highest_hop": 2, "migration_barrier_eV": {"r²SCAN": 1.7, "PBEsol": 1.81, "RPBE": 1.55}}}, {"defect": "Al as an interstitial, or on a site beside an interstitial Rh atom", "not_calculated": "The learned potential put this defect's forms, and any routes that it found, over 1 eV above another's."}], "at_the_interface": [{"defect": "Al on a site", "searched": {"PET-MAD": {"starts": 28, "forms": 12}, "r²SCAN": {"forms": 5}}, "forms": [{"form": "A", "Al": {"height_A": -3.04, "neighbours_A": {"Rh": [2.63, 2.63, 2.63, 2.65, 2.65, 2.65, 2.7, 2.7, 2.7, 2.71, 2.71, 2.71]}, "next_atom_beyond_those_A": 3.8, "Voronoi_volume_A3": 13.5, "from_the_nearest_Rh_site_A": 0.08, "Bader_charge_e": 2.15}, "over_the_lowest_form_eV": {"r²SCAN": 0.0}}, {"form": "B", "Al": {"height_A": -0.74, "neighbours_A": {"N": [2.11, 2.16]}, "next_atom_beyond_those_A": 2.51, "Voronoi_volume_A3": 12.4, "from_the_nearest_Rh_site_A": 0.15, "Bader_charge_e": 2.2}, "over_the_lowest_form_eV": {"r²SCAN": 0.07}}], "lowest_form_over_the_lowest_state_of_Al_here_eV": {"r²SCAN": 0.0, "PBEsol": 0.0, "RPBE": 0.0}}, {"defect": "Al in place of Rh, with one Rh vacancy", "searched": {"PET-MAD": {"starts": 292, "forms": 263, "paths": 170}, "r²SCAN": {"forms": 28, "paths": 18, "further_tops_looked_at": 2}}, "forms": [{"form": "A", "Al": {"height_A": -0.88, "neighbours_A": {"N": [2.0]}, "next_atom_beyond_those_A": 2.58, "Voronoi_volume_A3": 12.7, "from_the_nearest_Rh_site_A": 0.12, "Bader_charge_e": 2.18}, "emptiest_Rh_site_before_it_was_emptied": {"height_A": -0.93, "neighbours_A": {"N": [2.14]}, "next_atom_beyond_those_A": 2.58, "Voronoi_volume_A3": 13.0}, "nearest_atom_to_that_site_now_A": 2.18, "Al_to_that_A": 5.08, "over_the_lowest_form_eV": {"r²SCAN": 0.0}}, {"form": "B", "Al": {"height_A": -0.93, "neighbours_A": {"N": [2.01]}, "next_atom_beyond_those_A": 2.55, "Voronoi_volume_A3": 13.3, "from_the_nearest_Rh_site_A": 0.01, "Bader_charge_e": 2.18}, "emptiest_Rh_site_before_it_was_emptied": {"height_A": -0.93, "neighbours_A": {"N": [2.14]}, "next_atom_beyond_those_A": 2.58, "Voronoi_volume_A3": 13.0}, "nearest_atom_to_that_site_now_A": 2.18, "Al_to_that_A": 2.68, "over_the_lowest_form_eV": {"r²SCAN": 0.04}}, {"form": "C", "Al": {"height_A": -0.76, "neighbours_A": {"N": [2.07, 2.31]}, "next_atom_beyond_those_A": 2.55, "Voronoi_volume_A3": 12.4, "from_the_nearest_Rh_site_A": 0.25, "Bader_charge_e": 2.19}, "emptiest_Rh_site_before_it_was_emptied": {"height_A": -0.93, "neighbours_A": {"N": [2.14]}, "next_atom_beyond_those_A": 2.58, "Voronoi_volume_A3": 13.0}, "nearest_atom_to_that_site_now_A": 2.18, "Al_to_that_A": 4.91, "over_the_lowest_form_eV": {"r²SCAN": 0.07}}, {"form": "D", "Al": {"height_A": -0.94, "neighbours_A": {"N": [1.93]}, "next_atom_beyond_those_A": 2.59, "Voronoi_volume_A3": 13.7, "from_the_nearest_Rh_site_A": 0.11, "Bader_charge_e": 2.16}, "emptiest_Rh_site_before_it_was_emptied": {"height_A": -0.94, "neighbours_A": {"N": [2.0]}, "next_atom_beyond_those_A": 2.64, "Voronoi_volume_A3": 13.0}, "nearest_atom_to_that_site_now_A": 1.94, "Al_to_that_A": 2.79, "over_the_lowest_form_eV": {"r²SCAN": 0.81}}, {"form": "E", "Al": {"height_A": -0.89, "neighbours_A": {"N": [1.95]}, "next_atom_beyond_those_A": 2.59, "Voronoi_volume_A3": 13.1, "from_the_nearest_Rh_site_A": 0.16, "Bader_charge_e": 2.15}, "emptiest_Rh_site_before_it_was_emptied": {"height_A": -0.93, "neighbours_A": {"N": [2.0]}, "next_atom_beyond_those_A": 2.64, "Voronoi_volume_A3": 13.1}, "nearest_atom_to_that_site_now_A": 1.95, "Al_to_that_A": 2.58, "over_the_lowest_form_eV": {"r²SCAN": 1.02}}], "lowest_form_over_the_lowest_state_of_Al_here_eV": {"r²SCAN": 0.42, "PBEsol": 0.49, "RPBE": 0.25}, "main_hops": [{"hop": 1, "between_forms": ["one that isn't listed", "one that isn't listed"], "atoms_that_move_A": [["Rh", 2.59]], "Rh_at_the_top": {"height_A": -0.99, "neighbours_A": {"N": [2.01]}, "next_atom_beyond_those_A": 2.45, "Voronoi_volume_A3": 15.8, "Bader_charge_e": 0.24}, "top_over_the_lowest_form_eV": {"r²SCAN": 1.4}}, {"hop": 2, "between_forms": ["one that isn't listed", "one that isn't listed"], "atoms_that_move_A": [["Rh", 2.33]], "Rh_at_the_top": {"height_A": -1.02, "neighbours_A": {"N": [1.99]}, "next_atom_beyond_those_A": 2.43, "Voronoi_volume_A3": 16.2, "Bader_charge_e": -0.02}, "top_over_the_lowest_form_eV": {"r²SCAN": 1.41}}, {"hop": 3, "between_forms": ["E", "one that isn't listed"], "atoms_that_move_A": [["Rh", 2.15]], "Rh_at_the_top": {"height_A": -0.97, "neighbours_A": {"N": [1.99]}, "next_atom_beyond_those_A": 2.4, "Voronoi_volume_A3": 15.9, "Bader_charge_e": -0.14}, "top_over_the_lowest_form_eV": {"r²SCAN": 1.42}}, {"hop": 4, "between_forms": ["E", "D"], "atoms_that_move_A": [["Al", 2.68]], "Al_at_the_top": {"height_A": -0.86, "neighbours_A": {"N": [1.91]}, "next_atom_beyond_those_A": 2.42, "Voronoi_volume_A3": 15.1, "Bader_charge_e": 2.14}, "top_over_its_two_ends_eV": {"r²SCAN": [0.45, 0.66]}, "top_over_the_lowest_form_eV": {"r²SCAN": 1.47}}], "lowest_route_along_[-101]": {"hops_in_a_repeat": 24, "repeat_A": {"[-101]": 5.37, "[1-21]": 9.31}, "highest_hop": 4, "migration_barrier_eV": {"r²SCAN": 1.47, "PBEsol": 1.75, "RPBE": 1.38}}, "lowest_route_along_[1-21]": {"hops_in_a_repeat": 24, "repeat_A": {"[-101]": 5.37, "[1-21]": 9.31}, "highest_hop": 4, "migration_barrier_eV": {"r²SCAN": 1.47, "PBEsol": 1.75, "RPBE": 1.38}}}, {"defect": "Al as an interstitial, or on a site beside an interstitial Rh atom", "not_calculated": "The learned potential put this defect's forms, and any routes that it found, over 1 eV above another's."}], "result": {"in the perfect crystal": {"carried_in_r²SCAN_by": "Al in place of Rh, with one Rh vacancy", "activation_energy_eV": {"r²SCAN": 3.47, "PBEsol": 3.81, "RPBE": 3.21}}, "along [-101]": {"carried_in_r²SCAN_by": "Al in place of Rh, with one Rh vacancy", "activation_energy_eV": {"r²SCAN": 1.89, "PBEsol": 2.24, "RPBE": 1.63}}, "along [1-21]": {"carried_in_r²SCAN_by": "Al in place of Rh, with one Rh vacancy", "activation_energy_eV": {"r²SCAN": 1.89, "PBEsol": 2.24, "RPBE": 1.63}}, "segregation_energy_eV_negative_if_bound": {"r²SCAN": -0.26, "PBEsol": -0.2, "RPBE": -0.21}, "easiest_top_over_the_lowest_state_in_the_perfect_crystal_eV": {"r²SCAN": 1.63, "PBEsol": 2.04, "RPBE": 1.41}, "easiest_direction_less_the_perfect_crystal_eV": {"r²SCAN": -1.57, "PBEsol": -1.57, "RPBE": -1.58}, "agreement": "The methods agree on the sign. In r²SCAN, PBEsol and RPBE the activation energy is lower along the interface. They span 0.01 eV, or 1% of the largest.", "with_the_segregation_energy_counted": {"about": "That difference plus the segregation energy is the change in the activation energy of the flux of Al, while it's dilute and in equilibrium with the perfect crystal. A strongly bound one soon fills its sites, and then gains less.", "easiest_direction_less_the_perfect_crystal_eV": {"r²SCAN": -1.84, "PBEsol": -1.77, "RPBE": -1.79}, "agreement": "The methods agree on the sign. In r²SCAN, PBEsol and RPBE that flux has a lower activation energy along the interface. They span 0.07 eV, or 4% of the largest."}, "log10_rates": {"about": "The common logarithm of (kT/h) exp(−E/kT), per second, with that activation energy as E. The prefactor is assumed, and entropies and correlation are left out, so it may be off by a few powers of ten.", "at_100_C": {"easiest direction": {"r²SCAN": -12.6, "PBEsol": -17.4, "RPBE": -9.1, "spread": 8.3}, "perfect crystal": {"r²SCAN": -34.0, "PBEsol": -38.6, "RPBE": -30.5, "spread": 8.1}}, "at_400_C": {"easiest direction": {"r²SCAN": -1.0, "PBEsol": -3.6, "RPBE": 0.9, "spread": 4.5}, "perfect crystal": {"r²SCAN": -12.8, "PBEsol": -15.4, "RPBE": -10.9, "spread": 4.5}}}}, "structures": {"of": "Al in place of Rh, with one Rh vacancy, at the interface, relaxed in r²SCAN", "cell_A": [[10.7495, 0.0, 0.0], [-5.3747, 9.3093, 0.0], [-5.3747, 3.1031, 21.6533]], "interface_at_z_A": 10.83, "symbols": "Ti Ti Ti Ti Ti Ti Ti Ti Ti Ti Ti Ti Ti N N N N N N N N N N N N N Rh Rh Rh Rh Rh Rh Rh Rh Rh Rh Rh Rh Rh Rh Rh Rh N N N N N N N N N N N N N Ti Ti Ti Ti Ti Ti Ti Ti Ti Ti Ti Ti Ti N N N N N N N N N N N N N Ti Ti Ti Ti Ti Ti Ti Ti Ti Ti Ti Ti Ti N N N N N N N N N N N N N Rh Rh Rh Rh Rh Rh Rh Rh Rh Rh Rh Rh Rh Rh Rh Rh Rh Rh Rh Rh Rh Rh Rh Rh Rh Rh Rh Rh Rh Rh Rh Rh Rh Rh Rh Rh Rh Rh Rh Rh Rh Rh Rh Rh Rh Rh Rh Rh Rh Rh Rh Rh Rh Rh Rh Rh Rh Rh Rh Rh Rh Rh Rh Rh Rh Rh Rh Rh Rh Rh Rh Rh Rh Rh Rh Rh Rh Rh Al", "lowest_form_A": [[-1.63, 6.72, 17.83], [-3.73, 8.83, 17.93], [-4.52, 5.94, 17.79], [-5.84, 10.97, 17.79], [-6.61, 8.07, 17.83], [3.3, 5.22, 17.79], [-2.48, 3.81, 17.78], [-8.7, 10.27, 17.78], [1.26, 7.42, 17.79], [0.38, 4.55, 17.79], [5.37, 3.11, 17.78], [-0.82, 9.6, 17.79], [-2.95, 11.71, 17.83], [-3.28, 7.12, 18.84], [-5.44, 9.3, 18.84], [-6.2, 6.38, 18.72], [-7.46, 11.47, 18.85], [2.49, 8.59, 18.72], [1.65, 5.73, 18.67], [-4.15, 4.29, 18.85], [0.42, 10.74, 18.85], [-0.37, 7.92, 18.72], [-1.25, 5.03, 18.72], [3.7, 3.57, 18.72], [-2.47, 10.08, 18.84], [0.76, 2.89, 18.72], [-5.03, 3.46, 20.6], [-6.44, 5.83, 20.63], [-7.84, 8.12, 20.63], [-9.17, 10.39, 20.6], [-2.36, 3.34, 20.6], [-3.79, 5.76, 20.55], [-5.13, 8.16, 20.62], [-6.36, 10.42, 20.55], [0.4, 3.37, 20.63], [-1.06, 5.63, 20.63], [-2.45, 7.96, 20.62], [-3.61, 10.38, 20.62], [3.08, 3.44, 20.63], [1.65, 5.73, 20.65], [0.23, 7.99, 20.63], [-1.03, 10.32, 20.55], [-2.02, 2.08, 11.68], [-4.13, 4.31, 11.62], [0.39, 10.68, 11.68], [4.59, 6.44, 11.81], [3.68, 3.54, 11.79], [-2.49, 10.01, 11.66], [2.54, 8.54, 11.81], [1.65, 5.72, 11.84], [0.82, 2.84, 11.78], [-5.33, 9.24, 11.66], [-0.41, 7.88, 11.79], [-1.24, 5.02, 11.75], [-3.34, 7.17, 11.66], [-0.85, 3.34, 12.65], [-2.92, 5.48, 12.68], [7.06, 2.6, 12.57], [-4.95, 7.62, 12.84], [4.94, 4.72, 12.66], [4.13, 1.85, 12.74], [-6.97, 9.76, 12.71], [2.93, 6.89, 12.72], [2.04, 4.03, 12.72], [-4.12, 10.48, 12.75], [0.87, 9.04, 12.7], [-0.02, 6.21, 12.71], [-2.08, 8.33, 12.73], [-2.48, 3.8, 14.01], [-4.53, 5.95, 14.05], [5.38, 3.09, 14.01], [-6.6, 8.1, 14.08], [3.32, 5.24, 14.08], [2.48, 2.37, 14.06], [2.07, 10.26, 14.02], [1.24, 7.39, 14.08], [0.4, 4.52, 14.07], [-5.78, 10.95, 14.05], [-0.83, 9.54, 14.05], [-1.66, 6.67, 14.05], [-3.71, 8.82, 14.07], [-1.27, 5.01, 15.24], [-3.29, 7.16, 15.29], [-4.15, 4.28, 15.22], [-5.36, 9.29, 15.3], [-6.18, 6.42, 15.27], [3.72, 3.54, 15.25], [-7.46, 11.46, 15.22], [2.51, 8.6, 15.25], [1.65, 5.72, 15.25], [0.8, 2.84, 15.26], [0.43, 10.74, 15.23], [-0.41, 7.9, 15.26], [-2.5, 10.01, 15.28], [-2.9, 5.47, 16.46], [-4.96, 7.64, 16.5], [4.97, 4.76, 16.45], [-7.04, 9.79, 16.46], [2.9, 6.91, 16.43], [2.06, 4.05, 16.43], [-3.72, 2.62, 16.45], [0.83, 9.08, 16.45], [-0.01, 6.2, 16.43], [-0.84, 3.33, 16.45], [-1.23, 11.21, 16.46], [-2.07, 8.35, 16.5], [-4.14, 10.49, 16.5], [-3.74, 8.85, 1.16], [0.28, 1.87, 1.14], [-1.07, 4.22, 1.16], [-2.41, 6.54, 1.14], [-1.04, 8.86, 1.14], [2.97, 1.84, 1.14], [1.6, 4.18, 1.14], [0.3, 6.56, 1.14], [1.68, 8.85, 1.16], [5.68, 1.86, 1.17], [4.31, 4.16, 1.16], [3.02, 6.5, 1.14], [4.36, 8.85, 1.14], [8.36, 1.87, 1.16], [7.01, 4.19, 1.16], [5.67, 6.5, 1.14], [-2.4, 8.08, 3.33], [1.63, 1.1, 3.33], [0.29, 3.43, 3.34], [-1.05, 5.76, 3.34], [0.29, 8.08, 3.33], [4.31, 1.1, 3.34], [2.97, 3.43, 3.35], [1.63, 5.75, 3.35], [2.98, 8.08, 3.35], [7.01, 1.1, 3.35], [5.66, 3.43, 3.35], [4.32, 5.76, 3.34], [-5.08, 8.08, 3.34], [-1.05, 1.1, 3.34], [-2.39, 3.43, 3.36], [-3.74, 5.76, 3.34], [-1.06, 7.32, 5.54], [-2.4, 9.65, 5.54], [1.62, 2.65, 5.55], [0.28, 4.98, 5.53], [1.63, 7.33, 5.53], [0.28, 9.65, 5.53], [4.32, 2.66, 5.56], [2.98, 4.99, 5.54], [4.32, 7.32, 5.54], [2.96, 9.66, 5.53], [7.0, 2.66, 5.55], [5.67, 4.98, 5.53], [-3.74, 7.32, 5.54], [-5.1, 9.64, 5.56], [-1.07, 2.65, 5.55], [-2.41, 4.98, 5.54], [0.28, 6.54, 7.72], [-1.1, 8.87, 7.74], [2.95, 1.9, 7.75], [1.63, 4.22, 7.72], [2.97, 6.57, 7.71], [1.59, 8.89, 7.72], [5.62, 1.92, 7.75], [4.33, 4.27, 7.73], [5.68, 6.57, 7.72], [4.3, 8.89, 7.77], [8.33, 1.9, 7.79], [-3.72, 4.22, 7.76], [-2.4, 6.52, 7.73], [-3.78, 8.86, 7.74], [0.27, 1.87, 7.75], [-1.06, 4.18, 7.75], [1.64, 5.78, 9.87], [0.19, 8.06, 9.9], [-1.09, 10.47, 9.97], [3.05, 3.52, 9.9], [4.36, 5.95, 9.89], [2.85, 8.16, 9.87], [1.51, 10.48, 9.92], [5.72, 3.55, 9.89], [-3.68, 5.75, 9.95], [-6.57, 10.52, 9.99], [-1.05, 5.66, 9.87], [-2.46, 8.03, 9.91], [-3.74, 10.39, 9.95], [0.36, 3.39, 9.9], [-5.16, 8.22, 9.95]], "top_of_the_easiest_route_A": [[-1.63, 6.72, 17.83], [-3.73, 8.83, 17.93], [-4.52, 5.94, 17.79], [-5.84, 10.97, 17.79], [-6.61, 8.07, 17.83], [3.3, 5.22, 17.79], [-2.48, 3.81, 17.78], [-8.7, 10.27, 17.78], [1.26, 7.42, 17.79], [0.38, 4.55, 17.79], [5.37, 3.11, 17.78], [-0.82, 9.6, 17.79], [-2.95, 11.71, 17.83], [-3.28, 7.12, 18.84], [-5.44, 9.3, 18.84], [-6.2, 6.38, 18.72], [-7.46, 11.47, 18.85], [2.49, 8.59, 18.72], [1.65, 5.73, 18.67], [-4.15, 4.29, 18.85], [0.42, 10.74, 18.85], [-0.37, 7.92, 18.72], [-1.25, 5.03, 18.72], [3.7, 3.57, 18.72], [-2.47, 10.08, 18.84], [0.76, 2.89, 18.72], [-5.03, 3.46, 20.6], [-6.44, 5.83, 20.63], [-7.84, 8.12, 20.63], [-9.17, 10.39, 20.6], [-2.36, 3.34, 20.6], [-3.79, 5.76, 20.55], [-5.13, 8.16, 20.62], [-6.36, 10.42, 20.55], [0.4, 3.37, 20.63], [-1.06, 5.63, 20.63], [-2.45, 7.96, 20.62], [-3.61, 10.38, 20.62], [3.08, 3.44, 20.63], [1.65, 5.73, 20.65], [0.23, 7.99, 20.63], [-1.03, 10.32, 20.55], [-1.91, 2.18, 11.63], [-4.0, 4.35, 11.71], [0.54, 10.75, 11.76], [4.61, 6.46, 11.76], [3.77, 3.57, 11.7], [-2.42, 10.07, 11.69], [2.59, 8.59, 11.8], [1.73, 5.71, 11.82], [0.95, 2.91, 11.71], [-5.27, 9.34, 11.63], [-0.33, 7.91, 11.83], [-1.15, 5.05, 11.79], [-3.24, 7.22, 11.75], [-0.7, 3.38, 12.67], [-2.82, 5.57, 12.71], [7.17, 2.67, 12.66], [-4.91, 7.68, 12.74], [5.05, 4.77, 12.62], [4.25, 1.9, 12.68], [-6.91, 9.82, 12.73], [2.97, 6.92, 12.71], [2.19, 4.05, 12.78], [-4.04, 10.52, 12.77], [0.95, 9.09, 12.7], [0.09, 6.23, 12.7], [-1.99, 8.39, 12.73], [-2.41, 3.83, 14.03], [-4.48, 5.98, 14.04], [5.44, 3.12, 14.02], [-6.55, 8.14, 14.06], [3.38, 5.26, 14.06], [2.55, 2.4, 14.06], [2.14, 10.28, 14.04], [1.3, 7.41, 14.08], [0.48, 4.54, 14.07], [-5.72, 11.0, 14.04], [-0.78, 9.57, 14.06], [-1.6, 6.71, 14.08], [-3.67, 8.85, 14.06], [-1.23, 5.02, 15.25], [-3.27, 7.2, 15.29], [-4.09, 4.3, 15.23], [-5.32, 9.32, 15.29], [-6.14, 6.44, 15.24], [3.78, 3.56, 15.25], [-7.4, 11.47, 15.24], [2.56, 8.62, 15.25], [1.69, 5.74, 15.26], [0.85, 2.87, 15.26], [0.48, 10.76, 15.24], [-0.37, 7.91, 15.26], [-2.45, 10.05, 15.28], [-2.87, 5.5, 16.46], [-4.93, 7.65, 16.5], [5.0, 4.78, 16.45], [-7.01, 9.8, 16.47], [2.93, 6.93, 16.43], [2.1, 4.06, 16.43], [-3.69, 2.64, 16.46], [0.86, 9.09, 16.45], [0.03, 6.22, 16.43], [-0.81, 3.35, 16.45], [-1.2, 11.23, 16.46], [-2.05, 8.36, 16.49], [-4.11, 10.5, 16.5], [-3.78, 8.82, 1.16], [0.24, 1.84, 1.14], [-1.12, 4.19, 1.16], [-2.46, 6.51, 1.15], [-1.08, 8.83, 1.14], [2.92, 1.82, 1.13], [1.55, 4.15, 1.14], [0.24, 6.53, 1.14], [1.63, 8.82, 1.16], [5.63, 1.83, 1.16], [4.26, 4.13, 1.16], [2.97, 6.46, 1.14], [4.31, 8.82, 1.14], [8.32, 1.84, 1.16], [6.96, 4.16, 1.17], [5.62, 6.48, 1.15], [-2.49, 8.04, 3.34], [1.55, 1.06, 3.33], [0.21, 3.38, 3.34], [-1.14, 5.7, 3.35], [0.2, 8.03, 3.33], [4.23, 1.06, 3.33], [2.88, 3.38, 3.34], [1.54, 5.71, 3.32], [2.9, 8.03, 3.34], [6.92, 1.04, 3.35], [5.57, 3.37, 3.35], [4.23, 5.71, 3.33], [-5.16, 8.04, 3.34], [-1.14, 1.04, 3.34], [-2.48, 3.37, 3.35], [-3.83, 5.7, 3.36], [-1.19, 7.24, 5.53], [-2.54, 9.57, 5.54], [1.51, 2.59, 5.56], [0.15, 4.92, 5.51], [1.51, 7.25, 5.52], [0.15, 9.58, 5.52], [4.18, 2.59, 5.55], [2.86, 4.93, 5.51], [4.21, 7.25, 5.53], [2.86, 9.58, 5.54], [6.87, 2.59, 5.55], [5.54, 4.91, 5.54], [-3.87, 7.24, 5.55], [-5.2, 9.57, 5.54], [-1.17, 2.58, 5.55], [-2.53, 4.9, 5.55], [0.12, 6.45, 7.71], [-1.25, 8.77, 7.71], [2.76, 1.84, 7.79], [1.47, 4.18, 7.7], [2.81, 6.49, 7.7], [1.43, 8.8, 7.71], [5.42, 1.83, 7.75], [4.12, 4.17, 7.73], [5.53, 6.46, 7.74], [4.16, 8.81, 7.72], [8.18, 1.78, 7.75], [-3.92, 4.09, 7.77], [-2.56, 6.4, 7.73], [-3.9, 8.78, 7.73], [0.14, 1.83, 7.8], [-1.2, 4.09, 7.73], [1.49, 5.76, 9.82], [0.03, 7.99, 9.88], [-1.38, 10.25, 9.91], [4.12, 5.8, 9.89], [2.73, 8.1, 9.88], [1.25, 10.39, 9.91], [4.95, 3.34, 10.02], [-3.95, 5.47, 9.96], [-5.31, 7.99, 9.89], [-6.67, 10.34, 9.93], [-2.6, 3.24, 9.91], [-1.19, 5.55, 9.86], [-2.64, 7.82, 9.92], [-3.95, 10.18, 9.99], [1.62, 3.28, 9.97]]}, "run_times": ["search for forms and paths on the learned potential PET-MAD, 15 runs (107 to 187 atoms): 2 to 953 s each on 8 vCPUs (AMD EPYC, Intel Xeon).", "search for forms and paths on the learned potential PET-MAD, 2 runs (186 to 188 atoms): 3,374 to 8,800 s each on 16 vCPUs (AMD EPYC, Intel Xeon).", "force constants on the learned potential PET-MAD, from which DFT's optimiser starts, 16 runs (186 to 187 atoms): 72 to 527 s each on 8 vCPUs (AMD EPYC, Intel Xeon).", "r²SCAN relaxations of forms, paths and saddles in the DFT code, 17 runs (186 to 187 atoms): 15 to 190 s each on one H100.", "r²SCAN single point, with a search for lower electronic states, in the DFT code, 16 runs (107 to 187 atoms): 37 to 132 s each on one H100.", "PBEsol stresses of the perfect crystal, for its lattice, in the DFT code (1 atoms): 6 s on 16 vCPUs (AMD EPYC).", "PBEsol single point, with a search for lower electronic states, in the DFT code, 8 runs (107 to 187 atoms): 22 to 66 s each on one H100.", "RPBE stresses of the perfect crystal, for its lattice, in the DFT code (1 atoms): 5 s on 16 vCPUs (AMD EPYC).", "RPBE single point, with a search for lower electronic states, in the DFT code, 8 runs (107 to 187 atoms): 23 to 82 s each on one H100.", "r²SCAN single point, with a search for lower electronic states, in the DFT code (187 atoms): 118 s on one H200.", "PBEsol single point, with a search for lower electronic states, in the DFT code, 2 runs (108 to 187 atoms): 21 to 64 s each on one H200.", "RPBE single point, with a search for lower electronic states, in the DFT code, 2 runs (108 to 187 atoms): 22 to 79 s each on one H200.", "r²SCAN relaxations of forms, paths and saddles in the DFT code, 5 runs (107 to 108 atoms): 304 to 819 s each on 8 vCPUs (AMD EPYC, Intel Xeon).", "r²SCAN single point, with a search for lower electronic states, in the DFT code (108 atoms): 357 s on 16 vCPUs (Intel Xeon)."]}